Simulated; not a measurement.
{"property": "wetting of a surface by a metal: the energies of its first pseudomorphic layers", "metal": "Os", "substrate": "V(110)", "series": ["Whole layers on V(110), by the metal", "Whole layers of Os, by the substrate"], "slab": "The slab was cut from the bulk crystal, and its lowest 2 atoms are held. Its cell has 8 atoms.", "method": "Plane-wave PAW DFT, with a dipole correction, a 18×16 k-mesh and 0.15 eV of Gaussian smearing, from which the energies are extrapolated to none. r²SCAN+rVV10 (cutoff 570 eV) chose the structures. PBEsol (420 eV), rev-vdW-DF2 (420 eV) and RPBE (420 eV) relaxed those again wherever they give a value, with no wider search. Each of these has its own lattice constant. In the DFT code each final energy had a search for lower electronic states with collinear spins, which doesn't try every magnetic order. There is no spin–orbit, zero-point or thermal term, and no vibrations were calculated. The free atom is in each method's lowest state, which needn't be the real atom's.", "search": "Each layer has one atom in the face's smallest cell. It was relaxed from each deep hollow of the best stack so far. Each method then relaxed the best again from a shifted start with no symmetry, while the other places may be saddles. The buried layer began as the first, with its atom and the substrate's top one swapped. The face's smallest cell allows nothing with a longer period, such as a slightly denser or looser layer, a dislocation, a ripple, or an alloy or antiferromagnetic order within a layer, any of which could lie lower. The clean face is unreconstructed too, which favours wetting where the real one reconstructs.", "definitions": "A layer's energy is the best stack's with it less the best without it, for each atom, over the unstrained bulk metal. If the first is negative, a whole layer is lower than large islands on this bare surface, so the metal wets it in equilibrium. If it's positive, this pseudomorphic layer alone doesn't wet.", "known_errors": "This method missed our own mark against measurements. In r²SCAN+rVV10 the first layer's sign gave the observed growth in 29 of 35 pairs, and wrongly said 'wets' in 1 and 'does not wet' in 5, while guessing that metals alone are wetted gets 29. Most of the latter misses are cobalt's. Real growth needn't be in equilibrium, and no nitride or carbide was among those pairs. On twelve of their own faces, metals' layers, which should be zero, were within 0.04 eV of it (about 1% of their cohesive energies). The smallest cell can hold a layer that isn't stable. Growing a stack layer by layer can miss a lower one. ", "doubts": ["Some of these results are doubtful; see the notes after them."], "layers'_energies_over_the_bulk_metal_eV": {"layer 1": {"r²SCAN+rVV10": -0.19, "PBEsol": -0.09, "rev-vdW-DF2": -0.11, "RPBE": -0.19}, "layer 2": {"r²SCAN+rVV10": 0.86, "PBEsol": 0.84, "rev-vdW-DF2": 0.82, "RPBE": 0.77}, "layer 3": {"r²SCAN+rVV10": 0.48, "PBEsol": 0.5, "rev-vdW-DF2": 0.48, "RPBE": 0.42}}, "agreement_on_the_sign": {"layer 1": "all 4 methods agree", "layer 2": "all 4 methods agree", "layer 3": "all 4 methods agree"}, "first_layer's_change_of_the_surface_energy_J_per_m2": {"r²SCAN+rVV10": -0.48, "PBEsol": -0.24, "rev-vdW-DF2": -0.29, "RPBE": -0.47}, "first_layer's_binding_against_free_atoms_eV": {"r²SCAN+rVV10": 8.75, "PBEsol": 9.55, "rev-vdW-DF2": 8.83, "RPBE": 7.79}, "first_layer_buried_under_the_substrate's_top_layer_over_lying_on_it_eV": {"r²SCAN+rVV10": 0.0, "PBEsol": 0.05, "rev-vdW-DF2": 0.06, "RPBE": 0.06}, "free_atom's_unpaired_electrons": {"r²SCAN+rVV10": 4.0, "PBEsol": 4.0, "rev-vdW-DF2": 4.0, "RPBE": 4.0}, "bulk_metal_cohesive_energy_eV": {"r²SCAN+rVV10": 8.56, "PBEsol": 9.46, "rev-vdW-DF2": 8.71, "RPBE": 7.59}, "in_r²SCAN+rVV10": {"surface_cell_ang": [[2.577, 0.0], [1.718, 2.429]], "bulk_metal": "hcp, with a = 2.731 Å and c = 4.309 Å", "principal_strains_of_the_layers_percent": {"against its own hcp (0001)": [9.0, -11.0], "against bcc (110) at the same volume per atom": [-1.8, -1.8]}, "clean_slab": {"work_function_eV": 4.67}, "with 1 layer": {"neighbours_beneath_from_the_first_layer_up": ["2 V at 2.49 Å and 2 V at 2.90 Å, and straight above V at a depth of 4.10 Å"], "bader_charges_from_the_first_layer_up_e": [-0.51], "Hirshfeld_moments_from_the_first_layer_up_muB": [0.0], "top_layer's_d_band_centre_within_-10_to_8_eV_of_the_Fermi_level_eV": -1.93, "work_function_eV": 4.96, "atoms_ang": ["V 0.000 0.000 2.000", "V 0.859 1.215 4.104", "V -0.002 -0.002 6.200", "V 0.854 1.208 8.300", "V -0.008 -0.013 10.415", "V 0.848 1.198 12.515", "V -0.013 -0.018 14.601", "V 0.845 1.196 16.699", "Os 1.703 2.411 18.702"]}, "with 2 layers": {"neighbours_beneath_from_the_first_layer_up": ["2 V at 2.57 Å and 1 V at 2.92 Å, and straight above V at a depth of 4.16 Å", "1 Os at 2.59 Å and 2 Os at 2.66 Å"], "bader_charges_from_the_first_layer_up_e": [-0.38, -0.08], "Hirshfeld_moments_from_the_first_layer_up_muB": [0.0, 0.0], "top_layer's_d_band_centre_within_-10_to_8_eV_of_the_Fermi_level_eV": -1.88, "work_function_eV": 5.48, "atoms_ang": ["V 0.000 0.000 2.000", "V 0.859 1.215 4.104", "V -0.002 -0.002 6.200", "V 0.854 1.210 8.298", "V -0.006 -0.009 10.414", "V 0.857 1.198 12.521", "V 0.002 -0.023 14.612", "V 0.826 1.214 16.687", "Os 1.627 2.468 18.776", "Os 2.987 3.330 20.898"]}, "with 3 layers": {"neighbours_beneath_from_the_first_layer_up": ["2 V at 2.56 Å, 1 V at 2.95 Å and 1 V at 2.98 Å, and straight above V at a depth of 4.15 Å", "1 Os at 2.67 Å and 2 Os at 2.73 Å", "1 Os at 2.57 Å and 2 Os at 2.63 Å, and straight above Os at a depth of 4.30 Å"], "top_layer's_other_places_over_this_one_eV": {"1 Os at 2.61 Å and 2 Os at 2.65 Å": 0.11}, "bader_charges_from_the_first_layer_up_e": [-0.48, 0.08, -0.07], "Hirshfeld_moments_from_the_first_layer_up_muB": [0.0, 0.0, 0.0], "top_layer's_d_band_centre_within_-10_to_8_eV_of_the_Fermi_level_eV": -2.02, "work_function_eV": 5.43, "atoms_ang": ["V 0.000 0.000 2.000", "V 0.859 1.215 4.104", "V 0.000 0.000 6.197", "V 0.857 1.216 8.300", "V 0.000 0.001 10.413", "V 0.860 1.214 12.511", "V 0.003 -0.002 14.614", "V 0.846 1.224 16.676", "Os 1.684 2.452 18.764", "Os 3.038 3.318 20.973", "Os 5.984 4.877 23.060"]}, "with the buried layer": {"top_atoms_ang": ["V 0.859 1.214 12.507", "V 0.000 -0.001 14.572", "Os 0.859 1.214 16.683", "V 1.718 2.428 18.741"]}}, "notes_on_the_results": {"doubts": ["The program questioned the state or energy of the clean slab in r²SCAN+rVV10 (unconfirmed_state).", "The clean slab is magnetic in r²SCAN+rVV10, which may be an artefact, and the energies there include whatever of that magnetism the metal quenches."]}, "run_times": ["r²SCAN+rVV10 relaxation of a bulk metal in the DFT code, 2 runs (1 to 2 atoms): 10 to 18 s each on 8 vCPUs (AMD EPYC).", "r²SCAN+rVV10 relaxation of a clean slab (8 atoms): 446 s on 16 vCPUs (AMD EPYC).", "r²SCAN+rVV10 relaxation of whole layers, with the search for lower states, in the DFT code, 9 runs (9 to 11 atoms): 1,033 to 2,030 s each on 8 vCPUs (AMD EPYC).", "r²SCAN+rVV10 relaxation of whole layers from a shifted start, with no symmetry, in the DFT code, 4 runs (9 to 11 atoms): 256 to 474 s each on 8 vCPUs (AMD EPYC, Intel Xeon).", "PBEsol relaxation of a bulk metal in the DFT code, 2 runs (1 to 2 atoms): 9 to 11 s each on 8 vCPUs (AMD EPYC).", "PBEsol relaxation of a clean slab (8 atoms): 26 s on 16 vCPUs (AMD EPYC).", "PBEsol relaxation of whole layers, with the search for lower states, in the DFT code, 4 runs (9 to 11 atoms): 154 to 308 s each on 8 vCPUs (AMD EPYC).", "PBEsol relaxation of whole layers from a shifted start, with no symmetry, in the DFT code, 4 runs (9 to 11 atoms): 66 to 190 s each on 8 vCPUs (AMD EPYC).", "rev-vdW-DF2 relaxation of a bulk metal in the DFT code, 2 runs (1 to 2 atoms): 11 to 17 s each on 8 vCPUs (AMD EPYC).", "rev-vdW-DF2 relaxation of a clean slab (8 atoms): 33 s on 16 vCPUs (AMD EPYC).", "rev-vdW-DF2 relaxation of whole layers, with the search for lower states, in the DFT code, 4 runs (9 to 11 atoms): 178 to 423 s each on 8 vCPUs (AMD EPYC).", "rev-vdW-DF2 relaxation of whole layers from a shifted start, with no symmetry, in the DFT code, 4 runs (9 to 11 atoms): 65 to 86 s each on 8 vCPUs (AMD EPYC).", "RPBE relaxation of a bulk metal in the DFT code, 2 runs (1 to 2 atoms): 9 to 10 s each on 8 vCPUs (AMD EPYC).", "RPBE relaxation of a clean slab (8 atoms): 33 s on 16 vCPUs (AMD EPYC).", "RPBE relaxation of whole layers, with the search for lower states, in the DFT code, 4 runs (9 to 11 atoms): 211 to 373 s each on 8 vCPUs (AMD EPYC).", "RPBE relaxation of whole layers from a shifted start, with no symmetry, in the DFT code, 4 runs (9 to 11 atoms): 56 to 129 s each on 8 vCPUs (AMD EPYC).", "r²SCAN+rVV10 single point of a clean slab, with the search for lower states, in the DFT code (8 atoms): 460 s on 16 vCPUs (AMD EPYC).", "r²SCAN+rVV10 states of a free atom in the DFT code (1 atoms): 363 s on 8 vCPUs (AMD EPYC).", "PBEsol single point of a clean slab, with the search for lower states, in the DFT code (8 atoms): 38 s on 16 vCPUs (AMD EPYC).", "PBEsol states of a free atom in the DFT code (1 atoms): 23 s on 8 vCPUs (AMD EPYC).", "rev-vdW-DF2 single point of a clean slab, with the search for lower states, in the DFT code (8 atoms): 41 s on 16 vCPUs (AMD EPYC).", "rev-vdW-DF2 states of a free atom in the DFT code (1 atoms): 43 s on 8 vCPUs (AMD EPYC).", "RPBE single point of a clean slab, with the search for lower states, in the DFT code (8 atoms): 55 s on 16 vCPUs (AMD EPYC).", "RPBE states of a free atom in the DFT code (1 atoms): 55 s on 8 vCPUs (AMD EPYC)."]}